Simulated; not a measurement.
{"series": "Thermal ALD from Ti(C6H6)2 and SiH3N(CH3)2", "what_changes": "the film or its face", "about": "These values are gathered from the members' own records, and the series may have further members that aren't given here. A pair of members is compared in the methods that have both. The methods disagree on it if two put it in opposite orders, each by more than any stated margin, and it's otherwise too close to tell if one is within that margin. Signs are counted likewise. A percentage is null where the mean size is within the margin. Agreement between methods doesn't show that they're right.", "quantities": [{"quantity": "the lowest temperature at which the precursor by itself goes on depositing its metal, or a carbide, nitride, oxide or phosphide of it, in K", "methods_and_checks": ["Our own mean-field simulations of thermal ALD on one face of the film, every 25 °C from 50 to 650 °C, with rate constants from plane-wave DFT: rev-vdW-DF2's structures and vibrations, and each functional's single points. Doses are 10 Pa of the precursor for 2 s and 100 Pa of each co-reactant for 10 s. optB88-vdW is close kin to rev-vdW-DF2, and RPBE has no dispersion, which can give a molecule a false barrier to landing. The model has only the film's own surface and buries free carbon only where a quantity says so, so it can miss the decomposition that ends a real window. It assumes that by-products never return, so that an uphill cycle can run, that a dose of Si or B limits itself, and that just one layer of a compound film can react in a cycle, and mixes freely. It also assumes that H and a co-reactant's own species don't crowd the precursor's, though in DFT's layers they do. Many windows rest on that, so a note gives rev-vdW-DF2's value with shared crowding where it differs. Each cycle has its own list of steps, whose choice can change a carbon-bearing precursor's growth hundreds of times, and decide whether there is any. A full layer can jam, since a step's products need their whole size in it, which can give a false lack of growth. Growth can be very sensitive to those sizes: making one residue 7% smaller cut one cycle's a hundredfold, and giving fragments that differ only in H their own sizes, in place of one, moved some onsets by over 200 K, in several functionals alike. Growth counts as the film's where it's near its composition, the precursor doesn't go on depositing with its residues, and no one foreign solid stays favoured, with over one atom a nm² of its foreign elements on the face, through all the doses (in unlimited growth, the precursor's) of the last cycle, or of most of the last ones where they swing. One usually is after some dose, so a real film may be impure. Growth doesn't count as self-limited where a longer dose of the precursor, or of a co-reactant with Al or Zn, was found to raise the deposit steeply, to several layers. All four functionals put every checked deposition from a halide, a carbonyl or RuO4 too far uphill, by about half of its enthalpy's mean size, so a lack of growth, or etching, may be false even where they agree. This model missed our pass mark against published processes (70% of each outcome right, and temperatures within 50 K, better than guessing their median and 75% in order). So did an earlier version, whose cases guided its changes. It ran at its own doses, on flat faces, and is fitted to no case, but wasn't built blind to any. Growth counted, self-limited or not, at any temperature that the paper tried, unless one foreign solid stayed favoured. The figures are rev-vdW-DF2's. Its new cases are too few for a pass. Of 6 processes that grew the metal, it grew it in 3, but all of those are just old cases with one more dose. In 6 that grew an oxide or a nitride, it grew no metal, but nothing else either. For 7 precursors, its temperatures of decomposition were a mean 219 K from the published ones (42% of the absolute temperature; +162 K with its sign), or 120 K (23%; +40 K) if their carbon can become graphite, against 85 K for guessing their median. Many of the published ones are only upper bounds, and one is disputed. On the old cases, which are no test of the changes, it grew the metal in 19 of the 24 that did (RPBE in 4, and rev-vdW-DF2 in 2 if every adsorbate crowds every other), and wrongly in 3 of the 11 that didn't. It was off by 78 K (16%; +58 K) in 18 lowest reported temperatures of growth, against 47 K for guessing, and by 267 K (50%; +255 K) in 8 of decomposition, or 126 K (24%; +37 K) with graphite, against 86 K. Temperatures outside 50 to 650 °C count as those ends, and without graphite 9 of the 15 precursors didn't decompose below 650 °C. Most of the processes that grew the metal burn the ligands of Ru, Rh or Ir, and none confirms the model's growth from a chloride, or of a silicide or an aluminide. The model also missed our pass mark on published processes for Co, Cu, Ni, Pt, W and four nitrides, with no silicide or aluminide among them. They were listed beforehand, but the model was then changed after runs on closely related cycles, and a few weren't calculated. In rev-vdW-DF2 it grew the metal in 13 of 15 that did (7 if every adsorbate crowds every other, and 4 in RPBE), though two of those were only a Cu precursor's own decomposition. The count stayed at 13 until more of nitrogen's steps were added, which made it 14, but that came after these results had been seen, so the gain is no test. It grew the metal in just 2 of 12 more that had been set aside as poorer tests. It grew a conducting nitride in 2 of 10 that did, and only from 450 °C. Of 28 that gave an oxide, another nitride or nothing, it wrongly grew the conductor in 11 (4 with that crowding), and nothing in 14. With O₂ or O₃ as the only co-reactant, all 12 processes of Co, Cu, Ni and W really gave oxides, but it gave the metal in 7. It was off by a mean 122 K (23% of the absolute temperature; +89 K with its sign) in 11 lowest reported temperatures of growth, most of all on the nitrides, against 79 K for guessing their median. In 11 temperatures of decomposition, many only bounds and none on Cu or Ni, it was off by 264 K (51%; +264 K), or 135 K (26%; +84 K) with graphite, against 66 K. Those figures count as 650 °C the 2 that didn't grow below that, and the 7 that didn't decompose (1 with graphite)."], "members": [{"member": "C49-TiSi₂(021)", "note": "No temperature can be given in r²SCAN+rVV10 and RPBE. With shared crowding, 823 K. Any metal from the precursor by itself grows at this compound face's rates, though it would soon cover the face, so such growth may be false. The precursor's carbon has no sink in the model's main runs, so any that stays shuts the face, and limits the growth by assumption. A lack of deposition by the precursor alone, or a window's upper end, is therefore no sign that it's stable. In the other limit, if its carbon can also become graphite with no barrier, which may be too easy, the precursor alone first goes on depositing at 400 °C in rev-vdW-DF2. Only bare C atoms and chains become graphite, so any other fragments can jam the face, and delay that by over 100 K.", "rev-vdW-DF2": 898.0, "optB88-vdW": 798.0}, {"member": "C54-TiSi₂(111)", "note": "No temperature can be given in rev-vdW-DF2, r²SCAN+rVV10, optB88-vdW and RPBE. The precursor's carbon has no sink in the model's main runs, so any that stays shuts the face, and limits the growth by assumption. A lack of deposition by the precursor alone, or a window's upper end, is therefore no sign that it's stable. In the other limit, if its carbon can also become graphite with no barrier, which may be too easy, the precursor alone first goes on depositing at 425 °C in rev-vdW-DF2. Only bare C atoms and chains become graphite, so any other fragments can jam the face, and delay that by over 100 K."}, {"member": "C54-TiSi₂(131)", "note": "No temperature can be given in rev-vdW-DF2, r²SCAN+rVV10, optB88-vdW and RPBE. The precursor's carbon has no sink in the model's main runs, so any that stays shuts the face, and limits the growth by assumption. A lack of deposition by the precursor alone, or a window's upper end, is therefore no sign that it's stable. In the other limit, if its carbon can also become graphite with no barrier, which may be too easy, the precursor alone first goes on depositing at 325 °C in rev-vdW-DF2. Only bare C atoms and chains become graphite, so any other fragments can jam the face, and delay that by over 100 K."}, {"member": "TiSi(210)", "note": "No temperature can be given in rev-vdW-DF2, r²SCAN+rVV10, optB88-vdW and RPBE. The precursor's carbon has no sink in the model's main runs, so any that stays shuts the face, and limits the growth by assumption. A lack of deposition by the precursor alone, or a window's upper end, is therefore no sign that it's stable. In the other limit, if its carbon can also become graphite with no barrier, which may be too easy, the precursor alone first goes on depositing at 425 °C in rev-vdW-DF2. Only bare C atoms and chains become graphite, so any other fragments can jam the face, and delay that by over 100 K."}, {"member": "Ti₅Si₃(0001)", "note": "No temperature can be given in rev-vdW-DF2, r²SCAN+rVV10 and optB88-vdW. With shared crowding, 523 K. Any metal from the precursor by itself grows at this compound face's rates, though it would soon cover the face, so such growth may be false. The precursor's carbon has no sink in the model's main runs, so any that stays shuts the face, and limits the growth by assumption. A lack of deposition by the precursor alone, or a window's upper end, is therefore no sign that it's stable. In the other limit, if its carbon can also become graphite with no barrier, which may be too easy, the precursor alone still stops up to 650 °C in rev-vdW-DF2. Other residues, or fragments that don't reach bare C, can still shut the face, so that is no sign of stability either.", "RPBE": 398.0}]}, {"quantity": "the lowest temperature at which one dose of the precursor by itself leaves a C atom a nm² in broken ligands, in K", "methods_and_checks": ["Our own mean-field simulations of thermal ALD on one face of the film, every 25 °C from 50 to 650 °C, with rate constants from plane-wave DFT: rev-vdW-DF2's structures and vibrations, and each functional's single points. Doses are 10 Pa of the precursor for 2 s and 100 Pa of each co-reactant for 10 s. optB88-vdW is close kin to rev-vdW-DF2, and RPBE has no dispersion, which can give a molecule a false barrier to landing. The model has only the film's own surface and buries free carbon only where a quantity says so, so it can miss the decomposition that ends a real window. It assumes that by-products never return, so that an uphill cycle can run, that a dose of Si or B limits itself, and that just one layer of a compound film can react in a cycle, and mixes freely. It also assumes that H and a co-reactant's own species don't crowd the precursor's, though in DFT's layers they do. Many windows rest on that, so a note gives rev-vdW-DF2's value with shared crowding where it differs. Each cycle has its own list of steps, whose choice can change a carbon-bearing precursor's growth hundreds of times, and decide whether there is any. A full layer can jam, since a step's products need their whole size in it, which can give a false lack of growth. Growth can be very sensitive to those sizes: making one residue 7% smaller cut one cycle's a hundredfold, and giving fragments that differ only in H their own sizes, in place of one, moved some onsets by over 200 K, in several functionals alike. Growth counts as the film's where it's near its composition, the precursor doesn't go on depositing with its residues, and no one foreign solid stays favoured, with over one atom a nm² of its foreign elements on the face, through all the doses (in unlimited growth, the precursor's) of the last cycle, or of most of the last ones where they swing. One usually is after some dose, so a real film may be impure. Growth doesn't count as self-limited where a longer dose of the precursor, or of a co-reactant with Al or Zn, was found to raise the deposit steeply, to several layers. All four functionals put every checked deposition from a halide, a carbonyl or RuO4 too far uphill, by about half of its enthalpy's mean size, so a lack of growth, or etching, may be false even where they agree. This model missed our pass mark against published processes (70% of each outcome right, and temperatures within 50 K, better than guessing their median and 75% in order). So did an earlier version, whose cases guided its changes. It ran at its own doses, on flat faces, and is fitted to no case, but wasn't built blind to any. Growth counted, self-limited or not, at any temperature that the paper tried, unless one foreign solid stayed favoured. The figures are rev-vdW-DF2's. Its new cases are too few for a pass. Of 6 processes that grew the metal, it grew it in 3, but all of those are just old cases with one more dose. In 6 that grew an oxide or a nitride, it grew no metal, but nothing else either. For 7 precursors, its temperatures of decomposition were a mean 219 K from the published ones (42% of the absolute temperature; +162 K with its sign), or 120 K (23%; +40 K) if their carbon can become graphite, against 85 K for guessing their median. Many of the published ones are only upper bounds, and one is disputed. On the old cases, which are no test of the changes, it grew the metal in 19 of the 24 that did (RPBE in 4, and rev-vdW-DF2 in 2 if every adsorbate crowds every other), and wrongly in 3 of the 11 that didn't. It was off by 78 K (16%; +58 K) in 18 lowest reported temperatures of growth, against 47 K for guessing, and by 267 K (50%; +255 K) in 8 of decomposition, or 126 K (24%; +37 K) with graphite, against 86 K. Temperatures outside 50 to 650 °C count as those ends, and without graphite 9 of the 15 precursors didn't decompose below 650 °C. Most of the processes that grew the metal burn the ligands of Ru, Rh or Ir, and none confirms the model's growth from a chloride, or of a silicide or an aluminide. The model also missed our pass mark on published processes for Co, Cu, Ni, Pt, W and four nitrides, with no silicide or aluminide among them. They were listed beforehand, but the model was then changed after runs on closely related cycles, and a few weren't calculated. In rev-vdW-DF2 it grew the metal in 13 of 15 that did (7 if every adsorbate crowds every other, and 4 in RPBE), though two of those were only a Cu precursor's own decomposition. The count stayed at 13 until more of nitrogen's steps were added, which made it 14, but that came after these results had been seen, so the gain is no test. It grew the metal in just 2 of 12 more that had been set aside as poorer tests. It grew a conducting nitride in 2 of 10 that did, and only from 450 °C. Of 28 that gave an oxide, another nitride or nothing, it wrongly grew the conductor in 11 (4 with that crowding), and nothing in 14. With O₂ or O₃ as the only co-reactant, all 12 processes of Co, Cu, Ni and W really gave oxides, but it gave the metal in 7. It was off by a mean 122 K (23% of the absolute temperature; +89 K with its sign) in 11 lowest reported temperatures of growth, most of all on the nitrides, against 79 K for guessing their median. In 11 temperatures of decomposition, many only bounds and none on Cu or Ni, it was off by 264 K (51%; +264 K), or 135 K (26%; +84 K) with graphite, against 66 K. Those figures count as 650 °C the 2 that didn't grow below that, and the 7 that didn't decompose (1 with graphite)."], "members": [{"member": "C49-TiSi₂(021)", "note": "None up to 923 K in RPBE. With shared crowding, 648 K. Any metal from the precursor by itself grows at this compound face's rates, though it would soon cover the face, so such growth may be false. The precursor's carbon has no sink in the model's main runs, so any that stays shuts the face, and limits the growth by assumption. A lack of deposition by the precursor alone, or a window's upper end, is therefore no sign that it's stable. In the other limit, if its carbon can also become graphite with no barrier, which may be too easy, the precursor alone first goes on depositing at 400 °C in rev-vdW-DF2. Only bare C atoms and chains become graphite, so any other fragments can jam the face, and delay that by over 100 K.", "rev-vdW-DF2": 623.0, "r²SCAN+rVV10": 673.0, "optB88-vdW": 673.0}, {"member": "C54-TiSi₂(111)", "note": "None up to 923 K in RPBE. Perhaps lower in rev-vdW-DF2, r²SCAN+rVV10 and optB88-vdW. The precursor's carbon has no sink in the model's main runs, so any that stays shuts the face, and limits the growth by assumption. A lack of deposition by the precursor alone, or a window's upper end, is therefore no sign that it's stable. In the other limit, if its carbon can also become graphite with no barrier, which may be too easy, the precursor alone first goes on depositing at 425 °C in rev-vdW-DF2. Only bare C atoms and chains become graphite, so any other fragments can jam the face, and delay that by over 100 K.", "rev-vdW-DF2": 323.0, "r²SCAN+rVV10": 323.0, "optB88-vdW": 323.0}, {"member": "C54-TiSi₂(131)", "note": "None up to 923 K in RPBE. Perhaps lower in rev-vdW-DF2, r²SCAN+rVV10 and optB88-vdW. The precursor's carbon has no sink in the model's main runs, so any that stays shuts the face, and limits the growth by assumption. A lack of deposition by the precursor alone, or a window's upper end, is therefore no sign that it's stable. In the other limit, if its carbon can also become graphite with no barrier, which may be too easy, the precursor alone first goes on depositing at 325 °C in rev-vdW-DF2. Only bare C atoms and chains become graphite, so any other fragments can jam the face, and delay that by over 100 K.", "rev-vdW-DF2": 323.0, "r²SCAN+rVV10": 323.0, "optB88-vdW": 323.0}, {"member": "TiSi(210)", "note": "None up to 923 K in RPBE. Perhaps lower in rev-vdW-DF2, r²SCAN+rVV10 and optB88-vdW. The precursor's carbon has no sink in the model's main runs, so any that stays shuts the face, and limits the growth by assumption. A lack of deposition by the precursor alone, or a window's upper end, is therefore no sign that it's stable. In the other limit, if its carbon can also become graphite with no barrier, which may be too easy, the precursor alone first goes on depositing at 425 °C in rev-vdW-DF2. Only bare C atoms and chains become graphite, so any other fragments can jam the face, and delay that by over 100 K.", "rev-vdW-DF2": 323.0, "r²SCAN+rVV10": 323.0, "optB88-vdW": 323.0}, {"member": "Ti₅Si₃(0001)", "note": "Perhaps lower in rev-vdW-DF2, r²SCAN+rVV10, optB88-vdW and RPBE. Any metal from the precursor by itself grows at this compound face's rates, though it would soon cover the face, so such growth may be false. The precursor's carbon has no sink in the model's main runs, so any that stays shuts the face, and limits the growth by assumption. A lack of deposition by the precursor alone, or a window's upper end, is therefore no sign that it's stable. In the other limit, if its carbon can also become graphite with no barrier, which may be too easy, the precursor alone still stops up to 650 °C in rev-vdW-DF2. Other residues, or fragments that don't reach bare C, can still shut the face, so that is no sign of stability either.", "rev-vdW-DF2": 323.0, "r²SCAN+rVV10": 323.0, "optB88-vdW": 323.0, "RPBE": 323.0}], "agreement": {"margin": 25.0, "all methods but RPBE": {"on_each_member's_sign": {"agree": 5, "disagree": 0}, "on_each_pair's_order": {"agree": 4, "disagree": 0, "too_close_to_tell": 6}}, "all methods": {"on_each_member's_sign": {"agree": 5, "disagree": 0}, "on_each_pair's_order": {"agree": 4, "disagree": 0, "too_close_to_tell": 6}}, "r²SCAN+rVV10 against rev-vdW-DF2": {"on_each_member's_sign": {"agree": 5, "disagree": 0}, "on_each_pair's_order": {"agree": 4, "disagree": 0, "too_close_to_tell": 6}, "mean_difference": 10.0, "mean_absolute_difference_as_percent_of_the_mean_size": 2.6, "mean_absolute_difference_in_changes_between_members_as_percent_of_their_mean_size": 16.7}, "optB88-vdW against rev-vdW-DF2": {"on_each_member's_sign": {"agree": 5, "disagree": 0}, "on_each_pair's_order": {"agree": 4, "disagree": 0, "too_close_to_tell": 6}, "mean_difference": 10.0, "mean_absolute_difference_as_percent_of_the_mean_size": 2.6, "mean_absolute_difference_in_changes_between_members_as_percent_of_their_mean_size": 16.7}}}, {"quantity": "the lowest temperature at which the precursor by itself goes on depositing if its carbon can also become graphite with no barrier, in K", "methods_and_checks": ["Our own mean-field simulations of thermal ALD on one face of the film, every 25 °C from 50 to 650 °C, with rate constants from plane-wave DFT: rev-vdW-DF2's structures and vibrations, and each functional's single points. Doses are 10 Pa of the precursor for 2 s and 100 Pa of each co-reactant for 10 s. optB88-vdW is close kin to rev-vdW-DF2, and RPBE has no dispersion, which can give a molecule a false barrier to landing. The model has only the film's own surface and buries free carbon only where a quantity says so, so it can miss the decomposition that ends a real window. It assumes that by-products never return, so that an uphill cycle can run, that a dose of Si or B limits itself, and that just one layer of a compound film can react in a cycle, and mixes freely. It also assumes that H and a co-reactant's own species don't crowd the precursor's, though in DFT's layers they do. Many windows rest on that, so a note gives rev-vdW-DF2's value with shared crowding where it differs. Each cycle has its own list of steps, whose choice can change a carbon-bearing precursor's growth hundreds of times, and decide whether there is any. A full layer can jam, since a step's products need their whole size in it, which can give a false lack of growth. Growth can be very sensitive to those sizes: making one residue 7% smaller cut one cycle's a hundredfold, and giving fragments that differ only in H their own sizes, in place of one, moved some onsets by over 200 K, in several functionals alike. Growth counts as the film's where it's near its composition, the precursor doesn't go on depositing with its residues, and no one foreign solid stays favoured, with over one atom a nm² of its foreign elements on the face, through all the doses (in unlimited growth, the precursor's) of the last cycle, or of most of the last ones where they swing. One usually is after some dose, so a real film may be impure. Growth doesn't count as self-limited where a longer dose of the precursor, or of a co-reactant with Al or Zn, was found to raise the deposit steeply, to several layers. All four functionals put every checked deposition from a halide, a carbonyl or RuO4 too far uphill, by about half of its enthalpy's mean size, so a lack of growth, or etching, may be false even where they agree. This model missed our pass mark against published processes (70% of each outcome right, and temperatures within 50 K, better than guessing their median and 75% in order). So did an earlier version, whose cases guided its changes. It ran at its own doses, on flat faces, and is fitted to no case, but wasn't built blind to any. Growth counted, self-limited or not, at any temperature that the paper tried, unless one foreign solid stayed favoured. The figures are rev-vdW-DF2's. Its new cases are too few for a pass. Of 6 processes that grew the metal, it grew it in 3, but all of those are just old cases with one more dose. In 6 that grew an oxide or a nitride, it grew no metal, but nothing else either. For 7 precursors, its temperatures of decomposition were a mean 219 K from the published ones (42% of the absolute temperature; +162 K with its sign), or 120 K (23%; +40 K) if their carbon can become graphite, against 85 K for guessing their median. Many of the published ones are only upper bounds, and one is disputed. On the old cases, which are no test of the changes, it grew the metal in 19 of the 24 that did (RPBE in 4, and rev-vdW-DF2 in 2 if every adsorbate crowds every other), and wrongly in 3 of the 11 that didn't. It was off by 78 K (16%; +58 K) in 18 lowest reported temperatures of growth, against 47 K for guessing, and by 267 K (50%; +255 K) in 8 of decomposition, or 126 K (24%; +37 K) with graphite, against 86 K. Temperatures outside 50 to 650 °C count as those ends, and without graphite 9 of the 15 precursors didn't decompose below 650 °C. Most of the processes that grew the metal burn the ligands of Ru, Rh or Ir, and none confirms the model's growth from a chloride, or of a silicide or an aluminide. The model also missed our pass mark on published processes for Co, Cu, Ni, Pt, W and four nitrides, with no silicide or aluminide among them. They were listed beforehand, but the model was then changed after runs on closely related cycles, and a few weren't calculated. In rev-vdW-DF2 it grew the metal in 13 of 15 that did (7 if every adsorbate crowds every other, and 4 in RPBE), though two of those were only a Cu precursor's own decomposition. The count stayed at 13 until more of nitrogen's steps were added, which made it 14, but that came after these results had been seen, so the gain is no test. It grew the metal in just 2 of 12 more that had been set aside as poorer tests. It grew a conducting nitride in 2 of 10 that did, and only from 450 °C. Of 28 that gave an oxide, another nitride or nothing, it wrongly grew the conductor in 11 (4 with that crowding), and nothing in 14. With O₂ or O₃ as the only co-reactant, all 12 processes of Co, Cu, Ni and W really gave oxides, but it gave the metal in 7. It was off by a mean 122 K (23% of the absolute temperature; +89 K with its sign) in 11 lowest reported temperatures of growth, most of all on the nitrides, against 79 K for guessing their median. In 11 temperatures of decomposition, many only bounds and none on Cu or Ni, it was off by 264 K (51%; +264 K), or 135 K (26%; +84 K) with graphite, against 66 K. Those figures count as 650 °C the 2 that didn't grow below that, and the 7 that didn't decompose (1 with graphite)."], "members": [{"member": "C49-TiSi₂(021)", "note": "No temperature can be given in RPBE. Any metal from the precursor by itself grows at this compound face's rates, though it would soon cover the face, so such growth may be false. The precursor's carbon has no sink in the model's main runs, so any that stays shuts the face, and limits the growth by assumption. A lack of deposition by the precursor alone, or a window's upper end, is therefore no sign that it's stable. In the other limit, if its carbon can also become graphite with no barrier, which may be too easy, the precursor alone first goes on depositing at 400 °C in rev-vdW-DF2. Only bare C atoms and chains become graphite, so any other fragments can jam the face, and delay that by over 100 K.", "rev-vdW-DF2": 673.0, "r²SCAN+rVV10": 698.0, "optB88-vdW": 648.0}, {"member": "C54-TiSi₂(111)", "note": "No temperature can be given in RPBE. The precursor's carbon has no sink in the model's main runs, so any that stays shuts the face, and limits the growth by assumption. A lack of deposition by the precursor alone, or a window's upper end, is therefore no sign that it's stable. In the other limit, if its carbon can also become graphite with no barrier, which may be too easy, the precursor alone first goes on depositing at 425 °C in rev-vdW-DF2. Only bare C atoms and chains become graphite, so any other fragments can jam the face, and delay that by over 100 K.", "rev-vdW-DF2": 698.0, "r²SCAN+rVV10": 748.0, "optB88-vdW": 723.0}, {"member": "C54-TiSi₂(131)", "note": "No temperature can be given in RPBE. With shared crowding, 623 K. The precursor's carbon has no sink in the model's main runs, so any that stays shuts the face, and limits the growth by assumption. A lack of deposition by the precursor alone, or a window's upper end, is therefore no sign that it's stable. In the other limit, if its carbon can also become graphite with no barrier, which may be too easy, the precursor alone first goes on depositing at 325 °C in rev-vdW-DF2. Only bare C atoms and chains become graphite, so any other fragments can jam the face, and delay that by over 100 K.", "rev-vdW-DF2": 598.0, "r²SCAN+rVV10": 623.0, "optB88-vdW": 598.0}, {"member": "TiSi(210)", "note": "No temperature can be given in RPBE. The precursor's carbon has no sink in the model's main runs, so any that stays shuts the face, and limits the growth by assumption. A lack of deposition by the precursor alone, or a window's upper end, is therefore no sign that it's stable. In the other limit, if its carbon can also become graphite with no barrier, which may be too easy, the precursor alone first goes on depositing at 425 °C in rev-vdW-DF2. Only bare C atoms and chains become graphite, so any other fragments can jam the face, and delay that by over 100 K.", "rev-vdW-DF2": 698.0, "r²SCAN+rVV10": 698.0, "optB88-vdW": 648.0}, {"member": "Ti₅Si₃(0001)", "note": "No temperature can be given in rev-vdW-DF2, r²SCAN+rVV10 and optB88-vdW. With shared crowding, 523 K. Any metal from the precursor by itself grows at this compound face's rates, though it would soon cover the face, so such growth may be false. The precursor's carbon has no sink in the model's main runs, so any that stays shuts the face, and limits the growth by assumption. A lack of deposition by the precursor alone, or a window's upper end, is therefore no sign that it's stable. In the other limit, if its carbon can also become graphite with no barrier, which may be too easy, the precursor alone still stops up to 650 °C in rev-vdW-DF2. Other residues, or fragments that don't reach bare C, can still shut the face, so that is no sign of stability either.", "RPBE": 398.0}], "agreement": {"margin": 25.0, "all methods but RPBE": {"on_each_member's_sign": {"agree": 4, "disagree": 0}, "on_each_pair's_order": {"agree": 3, "disagree": 0, "too_close_to_tell": 3}}, "all methods": {"on_each_member's_sign": {"agree": 4, "disagree": 0}, "on_each_pair's_order": {"agree": 3, "disagree": 0, "too_close_to_tell": 3}}, "r²SCAN+rVV10 against rev-vdW-DF2": {"on_each_member's_sign": {"agree": 4, "disagree": 0}, "on_each_pair's_order": {"agree": 3, "disagree": 0, "too_close_to_tell": 3}, "mean_difference": 25.0, "mean_absolute_difference_as_percent_of_the_mean_size": 3.7, "mean_absolute_difference_in_changes_between_members_as_percent_of_their_mean_size": 46.2}, "optB88-vdW against rev-vdW-DF2": {"on_each_member's_sign": {"agree": 4, "disagree": 0}, "on_each_pair's_order": {"agree": 3, "disagree": 0, "too_close_to_tell": 3}, "mean_difference": -12.5, "mean_absolute_difference_as_percent_of_the_mean_size": 3.7, "mean_absolute_difference_in_changes_between_members_as_percent_of_their_mean_size": 76.9}}}, {"quantity": "the width of the film's window of self-limited growth up to 400 °C, in K (25 for each temperature in it)", "methods_and_checks": ["Our own mean-field simulations of thermal ALD on one face of the film, every 25 °C from 50 to 650 °C, with rate constants from plane-wave DFT: rev-vdW-DF2's structures and vibrations, and each functional's single points. Doses are 10 Pa of the precursor for 2 s and 100 Pa of each co-reactant for 10 s. optB88-vdW is close kin to rev-vdW-DF2, and RPBE has no dispersion, which can give a molecule a false barrier to landing. The model has only the film's own surface and buries free carbon only where a quantity says so, so it can miss the decomposition that ends a real window. It assumes that by-products never return, so that an uphill cycle can run, that a dose of Si or B limits itself, and that just one layer of a compound film can react in a cycle, and mixes freely. It also assumes that H and a co-reactant's own species don't crowd the precursor's, though in DFT's layers they do. Many windows rest on that, so a note gives rev-vdW-DF2's value with shared crowding where it differs. Each cycle has its own list of steps, whose choice can change a carbon-bearing precursor's growth hundreds of times, and decide whether there is any. A full layer can jam, since a step's products need their whole size in it, which can give a false lack of growth. Growth can be very sensitive to those sizes: making one residue 7% smaller cut one cycle's a hundredfold, and giving fragments that differ only in H their own sizes, in place of one, moved some onsets by over 200 K, in several functionals alike. Growth counts as the film's where it's near its composition, the precursor doesn't go on depositing with its residues, and no one foreign solid stays favoured, with over one atom a nm² of its foreign elements on the face, through all the doses (in unlimited growth, the precursor's) of the last cycle, or of most of the last ones where they swing. One usually is after some dose, so a real film may be impure. Growth doesn't count as self-limited where a longer dose of the precursor, or of a co-reactant with Al or Zn, was found to raise the deposit steeply, to several layers. All four functionals put every checked deposition from a halide, a carbonyl or RuO4 too far uphill, by about half of its enthalpy's mean size, so a lack of growth, or etching, may be false even where they agree. This model missed our pass mark against published processes (70% of each outcome right, and temperatures within 50 K, better than guessing their median and 75% in order). So did an earlier version, whose cases guided its changes. It ran at its own doses, on flat faces, and is fitted to no case, but wasn't built blind to any. Growth counted, self-limited or not, at any temperature that the paper tried, unless one foreign solid stayed favoured. The figures are rev-vdW-DF2's. Its new cases are too few for a pass. Of 6 processes that grew the metal, it grew it in 3, but all of those are just old cases with one more dose. In 6 that grew an oxide or a nitride, it grew no metal, but nothing else either. For 7 precursors, its temperatures of decomposition were a mean 219 K from the published ones (42% of the absolute temperature; +162 K with its sign), or 120 K (23%; +40 K) if their carbon can become graphite, against 85 K for guessing their median. Many of the published ones are only upper bounds, and one is disputed. On the old cases, which are no test of the changes, it grew the metal in 19 of the 24 that did (RPBE in 4, and rev-vdW-DF2 in 2 if every adsorbate crowds every other), and wrongly in 3 of the 11 that didn't. It was off by 78 K (16%; +58 K) in 18 lowest reported temperatures of growth, against 47 K for guessing, and by 267 K (50%; +255 K) in 8 of decomposition, or 126 K (24%; +37 K) with graphite, against 86 K. Temperatures outside 50 to 650 °C count as those ends, and without graphite 9 of the 15 precursors didn't decompose below 650 °C. Most of the processes that grew the metal burn the ligands of Ru, Rh or Ir, and none confirms the model's growth from a chloride, or of a silicide or an aluminide. The model also missed our pass mark on published processes for Co, Cu, Ni, Pt, W and four nitrides, with no silicide or aluminide among them. They were listed beforehand, but the model was then changed after runs on closely related cycles, and a few weren't calculated. In rev-vdW-DF2 it grew the metal in 13 of 15 that did (7 if every adsorbate crowds every other, and 4 in RPBE), though two of those were only a Cu precursor's own decomposition. The count stayed at 13 until more of nitrogen's steps were added, which made it 14, but that came after these results had been seen, so the gain is no test. It grew the metal in just 2 of 12 more that had been set aside as poorer tests. It grew a conducting nitride in 2 of 10 that did, and only from 450 °C. Of 28 that gave an oxide, another nitride or nothing, it wrongly grew the conductor in 11 (4 with that crowding), and nothing in 14. With O₂ or O₃ as the only co-reactant, all 12 processes of Co, Cu, Ni and W really gave oxides, but it gave the metal in 7. It was off by a mean 122 K (23% of the absolute temperature; +89 K with its sign) in 11 lowest reported temperatures of growth, most of all on the nitrides, against 79 K for guessing their median. In 11 temperatures of decomposition, many only bounds and none on Cu or Ni, it was off by 264 K (51%; +264 K), or 135 K (26%; +84 K) with graphite, against 66 K. Those figures count as 650 °C the 2 that didn't grow below that, and the 7 that didn't decompose (1 with graphite)."], "members": [{"member": "C49-TiSi₂(021)", "note": "Any metal from the precursor by itself grows at this compound face's rates, though it would soon cover the face, so such growth may be false. The precursor's carbon has no sink in the model's main runs, so any that stays shuts the face, and limits the growth by assumption. A lack of deposition by the precursor alone, or a window's upper end, is therefore no sign that it's stable. In the other limit, if its carbon can also become graphite with no barrier, which may be too easy, the precursor alone first goes on depositing at 400 °C in rev-vdW-DF2. Only bare C atoms and chains become graphite, so any other fragments can jam the face, and delay that by over 100 K. ", "rev-vdW-DF2": 0.0, "r²SCAN+rVV10": 0.0, "optB88-vdW": 0.0, "RPBE": 0.0}, {"member": "C54-TiSi₂(111)", "note": "The precursor's carbon has no sink in the model's main runs, so any that stays shuts the face, and limits the growth by assumption. A lack of deposition by the precursor alone, or a window's upper end, is therefore no sign that it's stable. In the other limit, if its carbon can also become graphite with no barrier, which may be too easy, the precursor alone first goes on depositing at 425 °C in rev-vdW-DF2. Only bare C atoms and chains become graphite, so any other fragments can jam the face, and delay that by over 100 K. Near or below the simulated amounts of Si*, DFT's layers rebuild the face or react, so their saturation is unsure, and a real face may go on reacting.", "rev-vdW-DF2": 0.0, "r²SCAN+rVV10": 0.0, "optB88-vdW": 0.0, "RPBE": 0.0}, {"member": "C54-TiSi₂(131)", "note": "The precursor's carbon has no sink in the model's main runs, so any that stays shuts the face, and limits the growth by assumption. A lack of deposition by the precursor alone, or a window's upper end, is therefore no sign that it's stable. In the other limit, if its carbon can also become graphite with no barrier, which may be too easy, the precursor alone first goes on depositing at 325 °C in rev-vdW-DF2. Only bare C atoms and chains become graphite, so any other fragments can jam the face, and delay that by over 100 K. Near or below the simulated amounts of Si*, DFT's layers rebuild the face or react, so their saturation is unsure, and a real face may go on reacting.", "rev-vdW-DF2": 0.0, "r²SCAN+rVV10": 0.0, "optB88-vdW": 0.0, "RPBE": 0.0}, {"member": "TiSi(210)", "note": "The precursor's carbon has no sink in the model's main runs, so any that stays shuts the face, and limits the growth by assumption. A lack of deposition by the precursor alone, or a window's upper end, is therefore no sign that it's stable. In the other limit, if its carbon can also become graphite with no barrier, which may be too easy, the precursor alone first goes on depositing at 425 °C in rev-vdW-DF2. Only bare C atoms and chains become graphite, so any other fragments can jam the face, and delay that by over 100 K.", "rev-vdW-DF2": 0.0, "r²SCAN+rVV10": 0.0, "optB88-vdW": 0.0, "RPBE": 0.0}, {"member": "Ti₅Si₃(0001)", "note": "Any metal from the precursor by itself grows at this compound face's rates, though it would soon cover the face, so such growth may be false. The precursor's carbon has no sink in the model's main runs, so any that stays shuts the face, and limits the growth by assumption. A lack of deposition by the precursor alone, or a window's upper end, is therefore no sign that it's stable. In the other limit, if its carbon can also become graphite with no barrier, which may be too easy, the precursor alone still stops up to 650 °C in rev-vdW-DF2. Other residues, or fragments that don't reach bare C, can still shut the face, so that is no sign of stability either. ", "rev-vdW-DF2": 0.0, "r²SCAN+rVV10": 0.0, "optB88-vdW": 0.0, "RPBE": 0.0}], "agreement": {"margin": 25.0, "all methods but RPBE": {"on_each_member's_sign": {"agree": 0, "disagree": 0, "too_close_to_tell": 5}, "on_each_pair's_order": {"agree": 0, "disagree": 0, "too_close_to_tell": 10}}, "all methods": {"on_each_member's_sign": {"agree": 0, "disagree": 0, "too_close_to_tell": 5}, "on_each_pair's_order": {"agree": 0, "disagree": 0, "too_close_to_tell": 10}}, "r²SCAN+rVV10 against rev-vdW-DF2": {"on_each_member's_sign": {"agree": 0, "disagree": 0, "too_close_to_tell": 5}, "on_each_pair's_order": {"agree": 0, "disagree": 0, "too_close_to_tell": 10}, "mean_difference": 0.0, "mean_absolute_difference_as_percent_of_the_mean_size": null, "mean_absolute_difference_in_changes_between_members_as_percent_of_their_mean_size": null}, "optB88-vdW against rev-vdW-DF2": {"on_each_member's_sign": {"agree": 0, "disagree": 0, "too_close_to_tell": 5}, "on_each_pair's_order": {"agree": 0, "disagree": 0, "too_close_to_tell": 10}, "mean_difference": 0.0, "mean_absolute_difference_as_percent_of_the_mean_size": null, "mean_absolute_difference_in_changes_between_members_as_percent_of_their_mean_size": null}, "RPBE against rev-vdW-DF2": {"on_each_member's_sign": {"agree": 0, "disagree": 0, "too_close_to_tell": 5}, "on_each_pair's_order": {"agree": 0, "disagree": 0, "too_close_to_tell": 10}, "mean_difference": 0.0, "mean_absolute_difference_as_percent_of_the_mean_size": null, "mean_absolute_difference_in_changes_between_members_as_percent_of_their_mean_size": null}}}]}